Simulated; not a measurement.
{"series": "Diffusion of the host's own atoms along grain boundaries of Ru (hcp)", "what_changes": "the boundary", "about": "These values are gathered from the members' own records, and the series may have further members that aren't given here. A pair of members is compared in the methods that have both. The methods disagree on it if two put it in opposite orders, each by more than any stated margin, and it's otherwise too close to tell if one is within that margin. Signs are counted likewise. A percentage is null where the mean size is within the margin. Agreement between methods doesn't show that they're right.", "quantities": [{"quantity": "activation energy in the easiest direction, in eV", "methods_and_checks": ["r²SCAN forms and saddles in the DFT code, from a learned potential's search, with the other methods as single points on those structures, scaled to their own lattices. They're at 0 K, with one defect in a small periodic cell. Each activation energy counts from the lowest state in its own cell, so a boundary that binds the mover can have a higher one than the crystal and still carry more. H, B, C, N and O were made to travel only as interstitials. This sort missed its lab check, of activation energies in metals. Differences between guests in one metal were off by 0.41 eV, or 148% of their measured size. Differences between metals' self-diffusion were off by 0.50 eV, or 54% of their measured size. Most guests' measurements are of the triple product, which includes segregation, and were compared with the route's top over the guest in the perfect crystal. The median of three of our higher-energy boundaries stood for a polycrystal. Each was taken in its easiest direction, though a real polycrystal needs the harder ones too."], "members": [{"member": "Σ13 (31-40)[0001] symmetric tilt boundary", "r²SCAN": 2.51, "PBEsol": 2.68, "RPBE": 2.36}, {"member": "(10-11)[1-210] symmetric tilt boundary", "r²SCAN": 3.47, "PBEsol": 3.69, "RPBE": 3.25}, {"member": "(11-22)[1-100] symmetric tilt boundary", "r²SCAN": 3.41, "PBEsol": 3.64, "RPBE": 3.18}, {"member": "(10-13)[1-210] symmetric tilt boundary", "r²SCAN": 2.92, "PBEsol": 3.15, "RPBE": 2.74}, {"member": "(10-12)[1-210] symmetric tilt boundary", "r²SCAN": 3.65, "PBEsol": 3.85, "RPBE": 3.4}, {"member": "(11-21)[1-100] symmetric tilt boundary", "r²SCAN": 3.09, "PBEsol": 3.29, "RPBE": 2.88}, {"member": "(20-21)[1-210] symmetric tilt boundary", "r²SCAN": 2.97, "PBEsol": 3.17, "RPBE": 2.77}, {"member": "Σ7 (0001) twist boundary", "r²SCAN": 3.46, "PBEsol": 3.74, "RPBE": 3.25}, {"member": "Σ7 (21-30)[0001] symmetric tilt boundary", "r²SCAN": 2.1, "PBEsol": 2.29, "RPBE": 1.99}, {"member": "(11-23)[1-100] symmetric tilt boundary", "r²SCAN": 2.45, "PBEsol": 2.55, "RPBE": 2.26}, {"member": "(21-31) twin boundary", "r²SCAN": 2.37, "PBEsol": 2.37, "RPBE": 2.14}, {"member": "(11-24)[1-100] symmetric tilt boundary", "r²SCAN": 2.76, "PBEsol": 2.84, "RPBE": 2.53}], "agreement": {"margin": 0.05, "all methods": {"on_each_member's_sign": {"agree": 12, "disagree": 0}, "on_each_pair's_order": {"agree": 62, "disagree": 0, "too_close_to_tell": 4}}, "PBEsol against r²SCAN": {"on_each_member's_sign": {"agree": 12, "disagree": 0}, "on_each_pair's_order": {"agree": 62, "disagree": 0, "too_close_to_tell": 4}, "mean_difference": 0.175, "mean_absolute_difference_as_percent_of_the_mean_size": 6.0, "mean_absolute_difference_in_changes_between_members_as_percent_of_their_mean_size": 14.2}, "RPBE against r²SCAN": {"on_each_member's_sign": {"agree": 12, "disagree": 0}, "on_each_pair's_order": {"agree": 63, "disagree": 0, "too_close_to_tell": 3}, "mean_difference": -0.201, "mean_absolute_difference_as_percent_of_the_mean_size": 6.9, "mean_absolute_difference_in_changes_between_members_as_percent_of_their_mean_size": 7.3}}}, {"quantity": "activation energy in the easiest direction less the perfect crystal's, in eV", "methods_and_checks": ["r²SCAN forms and saddles in the DFT code, from a learned potential's search, with the other methods as single points on those structures, scaled to their own lattices. They're at 0 K, with one defect in a small periodic cell. Each activation energy counts from the lowest state in its own cell, so a boundary that binds the mover can have a higher one than the crystal and still carry more. H, B, C, N and O were made to travel only as interstitials. This sort missed its lab check, of activation energies in metals. Differences between guests in one metal were off by 0.41 eV, or 148% of their measured size. Differences between metals' self-diffusion were off by 0.50 eV, or 54% of their measured size. Most guests' measurements are of the triple product, which includes segregation, and were compared with the route's top over the guest in the perfect crystal. The median of three of our higher-energy boundaries stood for a polycrystal. Each was taken in its easiest direction, though a real polycrystal needs the harder ones too."], "members": [{"member": "Σ13 (31-40)[0001] symmetric tilt boundary", "r²SCAN": -2.76, "PBEsol": -2.89, "RPBE": -2.55}, {"member": "(10-11)[1-210] symmetric tilt boundary", "r²SCAN": -1.8, "PBEsol": -1.88, "RPBE": -1.66}, {"member": "(11-22)[1-100] symmetric tilt boundary", "r²SCAN": -1.86, "PBEsol": -1.93, "RPBE": -1.73}, {"member": "(10-13)[1-210] symmetric tilt boundary", "r²SCAN": -2.35, "PBEsol": -2.41, "RPBE": -2.16}, {"member": "(10-12)[1-210] symmetric tilt boundary", "r²SCAN": -1.62, "PBEsol": -1.72, "RPBE": -1.5}, {"member": "(11-21)[1-100] symmetric tilt boundary", "r²SCAN": -2.18, "PBEsol": -2.28, "RPBE": -2.02}, {"member": "(20-21)[1-210] symmetric tilt boundary", "r²SCAN": -2.3, "PBEsol": -2.4, "RPBE": -2.14}, {"member": "Σ7 (0001) twist boundary", "r²SCAN": -1.81, "PBEsol": -1.82, "RPBE": -1.65}, {"member": "Σ7 (21-30)[0001] symmetric tilt boundary", "r²SCAN": -3.17, "PBEsol": -3.27, "RPBE": -2.92}, {"member": "(11-23)[1-100] symmetric tilt boundary", "r²SCAN": -2.82, "PBEsol": -3.01, "RPBE": -2.65}, {"member": "(21-31) twin boundary", "r²SCAN": -2.9, "PBEsol": -3.2, "RPBE": -2.76}, {"member": "(11-24)[1-100] symmetric tilt boundary", "r²SCAN": -2.51, "PBEsol": -2.72, "RPBE": -2.38}], "agreement": {"margin": 0.05, "all methods": {"on_each_member's_sign": {"agree": 12, "disagree": 0}, "on_each_pair's_order": {"agree": 62, "disagree": 0, "too_close_to_tell": 4}}, "PBEsol against r²SCAN": {"on_each_member's_sign": {"agree": 12, "disagree": 0}, "on_each_pair's_order": {"agree": 62, "disagree": 0, "too_close_to_tell": 4}, "mean_difference": -0.121, "mean_absolute_difference_as_percent_of_the_mean_size": 5.2, "mean_absolute_difference_in_changes_between_members_as_percent_of_their_mean_size": 14.2}, "RPBE against r²SCAN": {"on_each_member's_sign": {"agree": 12, "disagree": 0}, "on_each_pair's_order": {"agree": 63, "disagree": 0, "too_close_to_tell": 3}, "mean_difference": 0.163, "mean_absolute_difference_as_percent_of_the_mean_size": 7.0, "mean_absolute_difference_in_changes_between_members_as_percent_of_their_mean_size": 7.0}}}]}